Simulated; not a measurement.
{"material": "Ia-3 Lu₂O₃(100) on P2₁/m TiS₃(001)", "family": "junctions of semiconductors and insulators", "design": {"substrate": "TiS3", "film": "Lu2O3", "fit": 1}, "method": "One abrupt interface between two stoichiometric slabs in vacuum, at 0 K, with the film strained to the substrate. Indices are on the axes of each space group's standard setting. Each crystal was relaxed beforehand in r²SCAN+rVV10 in VASP. The learned potential PET-MAD ranked its faces and endings, and with D3 chose the arrangement, and but for magnetic metals and some other magnets set the film's thinning and inner displacements and each slab's far face, which DFT holds as they are. r²SCAN+rVV10 in our DFT code (PAW, 480 eV, dipole correction) relaxed up to 6 Å on each side of the interface, and the same atoms of each slab alone, for up to three pairs of endings. The values are those of the pair with the highest work of separation less the cost of its two cuts, which is the potential's less what the bare slabs gain in DFT. Band edges are those of the unstrained bulk crystals in HSE06, plus any spin–orbit shift from r²SCAN in VASP, lined up by the atoms' potentials in each slab's middle, and followed to the interface along any field there.", "check_against_measurements": {"summary": "The valence offsets were compared with published measurements on 103 pairs, whatever face was measured, and the conduction offsets on 40, many of them derived from measured gaps. They were 0.91 and 0.93 eV off (root mean square). Half of the valence offsets were within 0.38 eV, but 19 missed by over 1 eV, and the worst by 3.9 eV. Sorted afterwards, those with a face that is said to be made neutral by a partly filled plane, or with a warning of a field, did no better than predicting no change, and those with a gap of over 6 eV were about 1.2 eV off. The work and the dipole are unchecked. About a fifth of the library was added after this comparison: most of its magnets, ordered alloys and semimetals, every crystal of over 24 atoms, and those with Pr, Nd or a noble gas.", "properties": {"valence offset": {"bar": "missed, with a mean error in a change of 0.92 eV, against a bar of 0.35 and 1.76 for predicting no change", "least_change_taken_as_resolved": "0.95 eV"}, "conduction offset": {"bar": "missed, with a mean error in a change of 0.70 eV, against a bar of 0.35 and 1.42 for predicting no change", "least_change_taken_as_resolved": "0.95 eV"}}}, "warnings": ["The 4f electrons of Lu are held in the core, as for a trivalent atom, by pslibrary's PAW files with an added f projector that was set by agreement with VASP.", "Only those faces of Lu₂O₃ that have small cells were tried, so it may have one of lower energy.", "Nothing tests how far the two crystals would react in time, or whether this interface could be grown. Other faces, endings or oxygen contents can give very different values."], "caution": "Some of these results are doubtful; see the notes after them.", "substrate": {"formula": "TiS3", "space_group": "P2_1/m", "face": "(001)", "cells_in_the_ending": 1, "outer_planes_before_relaxing": "S₂, Ti at 1.5 Å, S at 2.4 Å", "on_the_relaxed_bare_face": "each element's outermost atom lies at a depth of 0.0 Å for S and 1.5 Å for Ti", "hse06_gap_eV": 1.09, "r2scan_rvv10_gap_without_spin_orbit_coupling_eV": 0.49, "spin_orbit_coupling_included": false, "bare_ionisation_energy_eV": 5.85, "bare_electron_affinity_eV": 4.76}, "film": {"formula": "Lu2O3", "space_group": "Ia-3", "face": "(100)", "cells_in_the_ending": 1, "outer_planes_before_relaxing": "O, Lu₂ at 1.2 Å, Lu₂ at 1.6 Å, O₇ at 2.4 Å (the cut goes through a plane of O₈, and leaves it partly filled, with O)", "on_the_relaxed_bare_face": "each element's outermost atom lies at a depth of 0.0 Å for O and 1.2 Å for Lu", "note": "The lattice lengths are the unstrained crystal's, and the bare levels the strained film's.", "hse06_gap_eV": 5.72, "r2scan_rvv10_gap_without_spin_orbit_coupling_eV": 4.64, "spin_orbit_coupling_included": true, "bare_ionisation_energy_eV": 5.84, "bare_electron_affinity_eV": 0.12}, "fit": "1 cell of Lu₂O₃(100) on 6 of TiS₃(001), with [010] along [100], in 101.8 Å² and 304 atoms; the film is strained by −0.3% and −2.6% in the plane and +1.6% along its normal", "values": {"valence_offset_eV": -0.81, "conduction_offset_eV": 3.82, "work_of_separation_J_per_m2": 0.64, "shortest_distance_across_A": 1.55, "interface_dipole_eV": -0.82, "alignment": "straddling (type I), with the lower conduction edge in TiS₃ and the higher valence edge in TiS₃"}, "standard_errors": {}, "definitions": {"valence_offset_eV": "The film's valence edge less the substrate's.", "conduction_offset_eV": "The film's conduction edge less the substrate's.", "work_of_separation_J_per_m2": "The energy to part the interface into two relaxed slabs, with the film still strained.", "shortest_distance_across_A": "The shortest distance between an atom of the substrate and one of the film.", "interface_dipole_eV": "How far joining raises the film's levels against the substrate's, from where a common vacuum level puts them."}, "search": ["the learned potential PET-MAD, with D3's dispersion, relaxed 30 placings of 2 pairs of endings, and has a work of separation of 0.89 J/m² for this one", "TiS₃ ends, before relaxing and in one cell of its face, in S₂, Ti at 1.5 Å, S at 2.4 Å", "Lu₂O₃ ends, before relaxing and in one cell of its face, in O, Lu₂ at 1.2 Å, Lu₂ at 1.6 Å, O₇ at 2.4 Å (the cut goes through a plane of O₈, and leaves it partly filled, with O)"], "other_endings": ["in the same DFT with Lu₂O₃ ending in O₂, Lu₂ at 1.2 Å, Lu₂ at 1.6 Å, O₆ at 2.4 Å (the cut goes through a plane of O₈, and leaves it partly filled, with O₂), which ranks 0.13 J/m² behind: valence offset −2.77 eV, conduction offset +1.86 eV, dipole −0.83 eV and work of separation 0.47 J/m², with a bare ionisation energy of 7.80 eV for Lu₂O₃ and O–S nearest across (its joined cell's furthest atom, of O, moved 0.55 Å; less sure, for states deep in a bare slab's gap)"], "bonding": "shortest distance across 1.55 Å (O–S, the film's atom first); contacts within 1.17 times their covalent radii and 0.7 Å of both atoms' shortest: O–S 1.0 per nm² at 1.55 Å, Lu–S 7.9 per nm² at 2.79–3.22 Å", "structure": {"cell_A": [[0.0, 9.976, 0.0], [-10.209, 0.0, 0.0], [0.0, 0.0, 60.48]], "symbols": "S S Ti S S Ti S S S S Ti S S Ti S S S S Ti S S Ti S S S S Ti S S Ti S S S S Ti S S Ti S S S S Ti S S Ti S S S S Ti S S Ti S S S S Ti S S Ti S S S S Ti S S Ti S S S S Ti S S Ti S S S S Ti S S Ti S S S S Ti S S Ti S S S S Ti S S Ti S S S S Ti S S Ti S S S S Ti S S Ti S S S S Ti S S Ti S S S S Ti S S Ti S S S S Ti S S Ti S S O Lu Lu Lu Lu O O O O O O O O O O O Lu Lu Lu Lu Lu Lu Lu Lu O O O O O O O O O O O O Lu Lu Lu Lu Lu Lu Lu Lu O O O O O O O O O O O O Lu Lu Lu Lu Lu Lu Lu Lu O O O O O O O O O O O O Lu Lu Lu Lu Lu Lu Lu Lu O O O O O O O O O O O O Lu Lu Lu Lu Lu Lu Lu Lu O O O O O O O O O O O O Lu Lu Lu Lu Lu Lu Lu Lu O O O O O O O O O O O O Lu Lu Lu Lu Lu Lu Lu Lu O O O O O O O O O O O Lu Lu Lu Lu O", "substrate_atoms": 144, "positions_from_the_learned_potential_A": [[-5.95, 4.88, 6.61], [-5.96, 1.92, 6.62], [-4.25, 0.9, 8.11], [-4.25, 3.4, 9.01], [-5.95, 0.9, 9.87], [-5.96, 3.39, 10.77], [-4.25, 2.37, 12.26], [-4.25, 4.4, 12.29], [-5.96, 1.03, 15.32], [-5.96, 3.06, 15.35], [-4.25, 2.03, 16.84], [-4.25, 4.53, 17.73], [-5.96, 2.03, 18.61], [-5.96, 4.53, 19.51], [-4.25, 3.51, 21.0], [-4.25, 0.55, 21.02], [-5.96, 2.17, 24.06], [-5.96, 4.2, 24.08], [-4.25, 3.17, 25.57], [-4.23, 0.7, 26.44], [-5.95, 3.17, 27.32], [-5.79, 0.73, 28.2], [-4.23, 4.33, 29.7], [-4.25, 1.96, 29.7], [-5.95, 9.86, 6.61], [-5.96, 6.91, 6.62], [-4.25, 5.89, 8.11], [-4.25, 8.39, 9.01], [-5.95, 5.89, 9.87], [-5.96, 8.38, 10.77], [-4.25, 7.36, 12.26], [-4.25, 9.39, 12.29], [-5.96, 6.02, 15.32], [-5.96, 8.05, 15.35], [-4.25, 7.02, 16.84], [-4.25, 9.52, 17.73], [-5.96, 7.02, 18.61], [-5.96, 9.52, 19.51], [-4.25, 8.49, 21.0], [-4.25, 5.53, 21.02], [-5.96, 7.16, 24.06], [-5.96, 9.18, 24.08], [-4.25, 8.16, 25.57], [-4.24, 5.66, 26.49], [-5.94, 8.15, 27.34], [-5.89, 5.6, 28.33], [-4.29, 9.55, 29.68], [-4.17, 6.83, 29.75], [-2.55, 4.88, 6.61], [-2.56, 1.92, 6.62], [-0.85, 0.9, 8.11], [-0.85, 3.4, 9.01], [-2.55, 0.9, 9.87], [-2.55, 3.39, 10.77], [-0.85, 2.37, 12.26], [-0.85, 4.4, 12.29], [-2.55, 1.03, 15.32], [-2.55, 3.06, 15.35], [-0.85, 2.03, 16.84], [-0.85, 4.53, 17.73], [-2.55, 2.03, 18.61], [-2.55, 4.53, 19.51], [-0.85, 3.51, 21.0], [-0.85, 0.55, 21.02], [-2.55, 2.17, 24.06], [-2.55, 4.2, 24.08], [-0.85, 3.17, 25.57], [-0.94, 0.69, 26.44], [-2.53, 3.19, 27.33], [-2.61, 0.77, 28.29], [-0.91, 4.77, 29.98], [-0.88, 1.82, 29.75], [-2.55, 9.86, 6.61], [-2.56, 6.91, 6.62], [-0.85, 5.89, 8.11], [-0.85, 8.39, 9.01], [-2.55, 5.89, 9.87], [-2.55, 8.38, 10.77], [-0.85, 7.36, 12.26], [-0.85, 9.39, 12.29], [-2.55, 6.02, 15.32], [-2.55, 8.05, 15.35], [-0.85, 7.02, 16.84], [-0.85, 9.52, 17.73], [-2.55, 7.02, 18.61], [-2.55, 9.52, 19.51], [-0.85, 8.49, 21.0], [-0.85, 5.53, 21.02], [-2.55, 7.16, 24.06], [-2.55, 9.18, 24.08], [-0.85, 8.16, 25.57], [-0.85, 5.65, 26.51], [-2.55, 8.17, 27.33], [-2.58, 5.66, 28.28], [-0.94, 9.76, 29.8], [-0.73, 6.77, 29.57], [-9.35, 4.88, 6.61], [-9.36, 1.92, 6.62], [-7.66, 0.9, 8.11], [-7.66, 3.4, 9.01], [-9.36, 0.9, 9.87], [-9.36, 3.39, 10.77], [-7.66, 2.37, 12.26], [-7.66, 4.4, 12.29], [-9.36, 1.03, 15.32], [-9.36, 3.06, 15.35], [-7.66, 2.03, 16.84], [-7.66, 4.53, 17.73], [-9.36, 2.03, 18.61], [-9.36, 4.53, 19.51], [-7.66, 3.51, 21.0], [-7.66, 0.55, 21.02], [-9.36, 2.17, 24.06], [-9.36, 4.2, 24.08], [-7.66, 3.17, 25.57], [-7.66, 0.68, 26.54], [-9.37, 3.19, 27.34], [-9.55, 0.8, 28.14], [-7.65, 4.52, 29.68], [-7.62, 1.64, 29.77], [-9.35, 9.86, 6.61], [-9.36, 6.91, 6.62], [-7.66, 5.89, 8.11], [-7.66, 8.39, 9.01], [-9.36, 5.89, 9.87], [-9.36, 8.38, 10.77], [-7.66, 7.36, 12.26], [-7.66, 9.39, 12.29], [-9.36, 6.02, 15.32], [-9.36, 8.05, 15.35], [-7.66, 7.02, 16.84], [-7.66, 9.52, 17.73], [-9.36, 7.02, 18.61], [-9.36, 9.52, 19.51], [-7.66, 8.49, 21.0], [-7.66, 5.53, 21.02], [-9.36, 7.16, 24.06], [-9.36, 9.18, 24.08], [-7.66, 8.16, 25.57], [-7.59, 5.67, 26.49], [-9.36, 8.14, 27.32], [-9.26, 5.63, 28.21], [-7.91, 9.6, 29.44], [-7.58, 6.52, 29.88], [-1.81, 1.69, 53.87], [-5.69, 2.67, 52.65], [-0.69, 2.9, 52.66], [-7.88, 5.61, 52.33], [-2.53, 0.4, 52.4], [-9.05, 3.81, 51.9], [-1.19, 8.92, 51.62], [-4.08, 2.05, 51.69], [-6.57, 7.03, 51.64], [-6.81, 1.45, 51.55], [-1.63, 4.28, 51.56], [-3.48, 6.22, 51.39], [-3.98, 9.3, 51.2], [-9.17, 6.59, 51.11], [-1.33, 1.64, 51.09], [-6.36, 4.26, 51.54], [-2.81, 3.08, 50.21], [-2.67, 7.81, 50.42], [-7.74, 7.82, 50.09], [-7.87, 2.9, 50.22], [-5.16, 5.86, 50.38], [-0.31, 0.06, 50.08], [-0.25, 5.15, 50.22], [-5.21, 0.65, 50.2], [-1.23, 6.63, 49.1], [-6.38, 9.22, 49.11], [-4.29, 4.27, 49.13], [-9.29, 1.65, 49.19], [-6.83, 6.48, 48.8], [-8.86, 4.37, 48.88], [-3.75, 1.53, 48.83], [-1.73, 9.38, 48.76], [-6.55, 2.01, 48.74], [-4.04, 7.05, 48.75], [-1.47, 3.91, 48.7], [-9.15, 8.88, 48.8], [-7.83, 0.46, 47.91], [-2.79, 5.49, 47.93], [-0.53, 7.93, 47.56], [-10.09, 2.96, 47.59], [-4.98, 2.95, 47.59], [-5.59, 7.91, 47.57], [-2.76, 0.46, 47.23], [-7.85, 5.43, 47.24], [-4.07, 8.88, 46.41], [-6.53, 3.9, 46.41], [-9.17, 6.99, 46.41], [-1.43, 2.0, 46.41], [-3.75, 4.38, 46.31], [-1.75, 6.51, 46.31], [-6.85, 9.37, 46.31], [-8.86, 1.52, 46.31], [-9.3, 4.24, 45.98], [-4.2, 1.65, 45.98], [-6.4, 6.64, 45.98], [-1.3, 9.23, 45.98], [-7.85, 7.94, 44.95], [-7.85, 2.95, 44.95], [-2.75, 2.95, 44.95], [-2.75, 7.94, 44.95], [-0.2, 0.79, 44.95], [-5.3, 5.11, 44.95], [-5.3, 0.12, 44.95], [-0.2, 5.78, 44.95], [-6.4, 1.65, 43.92], [-1.3, 4.24, 43.92], [-9.3, 9.23, 43.92], [-4.2, 6.64, 43.92], [-1.75, 1.52, 43.6], [-3.75, 9.37, 43.6], [-8.86, 6.5, 43.6], [-6.85, 4.38, 43.6], [-1.43, 6.99, 43.49], [-9.17, 2.0, 43.49], [-6.53, 8.88, 43.49], [-4.07, 3.9, 43.49], [-2.75, 5.44, 42.69], [-7.85, 0.45, 42.69], [-5.64, 2.95, 42.35], [-4.97, 7.94, 42.35], [-10.07, 7.94, 42.35], [-0.53, 2.95, 42.35], [-7.85, 5.44, 42.01], [-2.75, 0.45, 42.01], [-9.17, 3.9, 41.21], [-1.43, 8.88, 41.21], [-4.07, 2.0, 41.21], [-6.53, 6.99, 41.21], [-8.86, 9.37, 41.11], [-6.85, 1.52, 41.11], [-1.75, 4.38, 41.11], [-3.75, 6.5, 41.11], [-4.2, 9.23, 40.78], [-9.3, 6.64, 40.78], [-1.3, 1.65, 40.78], [-6.4, 4.24, 40.78], [-2.75, 2.95, 39.75], [-2.75, 7.94, 39.75], [-7.85, 7.94, 39.75], [-7.85, 2.95, 39.75], [-5.3, 5.78, 39.75], [-0.2, 0.12, 39.75], [-0.2, 5.11, 39.75], [-5.3, 0.79, 39.75], [-1.3, 6.64, 38.72], [-6.4, 9.23, 38.72], [-4.2, 4.24, 38.72], [-9.3, 1.65, 38.72], [-6.85, 6.51, 38.4], [-8.86, 4.38, 38.4], [-3.75, 1.52, 38.4], [-1.75, 9.37, 38.4], [-6.53, 2.0, 38.29], [-4.07, 6.99, 38.29], [-1.43, 3.9, 38.29], [-9.17, 8.88, 38.29], [-7.85, 0.45, 37.46], [-2.75, 5.46, 37.46], [-0.5, 7.92, 37.09], [-10.09, 2.96, 37.13], [-5.01, 2.98, 37.13], [-5.63, 7.95, 37.13], [-2.74, 0.48, 36.78], [-7.85, 5.44, 36.76], [-4.05, 8.9, 36.03], [-6.57, 3.88, 36.02], [-9.14, 7.02, 35.92], [-1.44, 2.02, 35.85], [-3.79, 4.42, 35.9], [-1.73, 6.5, 35.85], [-6.87, 9.34, 35.86], [-8.88, 1.52, 35.93], [-9.42, 4.29, 35.62], [-4.2, 1.69, 35.61], [-6.31, 6.66, 35.6], [-1.27, 9.24, 35.52], [-7.77, 7.76, 34.38], [-7.94, 3.16, 34.37], [-2.88, 3.11, 34.56], [-2.76, 7.95, 34.52], [-0.08, 0.85, 34.59], [-5.42, 5.1, 34.36], [-5.34, 0.23, 34.56], [-0.22, 5.73, 34.4], [-6.57, 1.67, 33.66], [-1.5, 4.32, 33.48], [-9.25, 9.3, 33.46], [-4.21, 6.66, 33.27], [-3.69, 9.49, 33.27], [-9.06, 6.64, 33.06], [-7.22, 4.85, 33.49], [-1.56, 7.1, 32.89], [-9.31, 2.01, 33.11], [-6.47, 8.91, 32.99], [-4.12, 3.9, 33.08], [-2.86, 5.28, 32.2], [-7.87, 0.66, 32.43], [-4.77, 8.28, 32.04], [-10.08, 7.97, 32.01], [-8.34, 9.02, 30.83]], "relaxed_positions_A": [[-5.95, 4.88, 6.61], [-5.96, 1.92, 6.62], [-4.25, 0.9, 8.11], [-4.25, 3.4, 9.01], [-5.95, 0.9, 9.87], [-5.96, 3.39, 10.77], [-4.25, 2.37, 12.26], [-4.25, 4.4, 12.29], [-5.96, 1.03, 15.32], [-5.96, 3.06, 15.35], [-4.25, 2.03, 16.84], [-4.25, 4.53, 17.73], [-5.96, 2.03, 18.61], [-5.96, 4.53, 19.51], [-4.25, 3.51, 21.0], [-4.25, 0.55, 21.02], [-5.96, 2.17, 24.06], [-5.96, 4.2, 24.08], [-4.25, 3.17, 25.57], [-4.22, 0.7, 26.44], [-5.95, 3.17, 27.33], [-5.78, 0.74, 28.22], [-4.2, 4.31, 29.68], [-4.26, 2.0, 29.69], [-5.95, 9.86, 6.61], [-5.96, 6.91, 6.62], [-4.25, 5.89, 8.11], [-4.25, 8.39, 9.01], [-5.95, 5.89, 9.87], [-5.96, 8.38, 10.77], [-4.25, 7.36, 12.26], [-4.25, 9.39, 12.29], [-5.96, 6.02, 15.32], [-5.96, 8.05, 15.35], [-4.25, 7.02, 16.84], [-4.25, 9.52, 17.73], [-5.96, 7.02, 18.61], [-5.96, 9.52, 19.51], [-4.25, 8.49, 21.0], [-4.25, 5.53, 21.02], [-5.96, 7.16, 24.06], [-5.96, 9.18, 24.08], [-4.25, 8.16, 25.57], [-4.24, 5.66, 26.49], [-5.94, 8.15, 27.34], [-5.86, 5.58, 28.36], [-4.32, 9.55, 29.65], [-4.14, 6.8, 29.72], [-2.55, 4.88, 6.61], [-2.56, 1.92, 6.62], [-0.85, 0.9, 8.11], [-0.85, 3.4, 9.01], [-2.55, 0.9, 9.87], [-2.55, 3.39, 10.77], [-0.85, 2.37, 12.26], [-0.85, 4.4, 12.29], [-2.55, 1.03, 15.32], [-2.55, 3.06, 15.35], [-0.85, 2.03, 16.84], [-0.85, 4.53, 17.73], [-2.55, 2.03, 18.61], [-2.55, 4.53, 19.51], [-0.85, 3.51, 21.0], [-0.85, 0.55, 21.02], [-2.55, 2.17, 24.06], [-2.55, 4.2, 24.08], [-0.85, 3.17, 25.57], [-0.93, 0.68, 26.45], [-2.54, 3.18, 27.33], [-2.64, 0.77, 28.32], [-0.88, 4.73, 29.95], [-0.87, 1.82, 29.75], [-2.55, 9.86, 6.61], [-2.56, 6.91, 6.62], [-0.85, 5.89, 8.11], [-0.85, 8.39, 9.01], [-2.55, 5.89, 9.87], [-2.55, 8.38, 10.77], [-0.85, 7.36, 12.26], [-0.85, 9.39, 12.29], [-2.55, 6.02, 15.32], [-2.55, 8.05, 15.35], [-0.85, 7.02, 16.84], [-0.85, 9.52, 17.73], [-2.55, 7.02, 18.61], [-2.55, 9.52, 19.51], [-0.85, 8.49, 21.0], [-0.85, 5.53, 21.02], [-2.55, 7.16, 24.06], [-2.55, 9.18, 24.08], [-0.85, 8.16, 25.57], [-0.83, 5.65, 26.51], [-2.55, 8.17, 27.33], [-2.59, 5.64, 28.29], [-0.95, 9.75, 29.79], [-0.75, 6.75, 29.62], [-9.35, 4.88, 6.61], [-9.36, 1.92, 6.62], [-7.66, 0.9, 8.11], [-7.66, 3.4, 9.01], [-9.36, 0.9, 9.87], [-9.36, 3.39, 10.77], [-7.66, 2.37, 12.26], [-7.66, 4.4, 12.29], [-9.36, 1.03, 15.32], [-9.36, 3.06, 15.35], [-7.66, 2.03, 16.84], [-7.66, 4.53, 17.73], [-9.36, 2.03, 18.61], [-9.36, 4.53, 19.51], [-7.66, 3.51, 21.0], [-7.66, 0.55, 21.02], [-9.36, 2.17, 24.06], [-9.36, 4.2, 24.08], [-7.66, 3.17, 25.57], [-7.66, 0.67, 26.54], [-9.37, 3.19, 27.35], [-9.53, 0.79, 28.15], [-7.64, 4.52, 29.73], [-7.62, 1.63, 29.79], [-9.35, 9.86, 6.61], [-9.36, 6.91, 6.62], [-7.66, 5.89, 8.11], [-7.66, 8.39, 9.01], [-9.36, 5.89, 9.87], [-9.36, 8.38, 10.77], [-7.66, 7.36, 12.26], [-7.66, 9.39, 12.29], [-9.36, 6.02, 15.32], [-9.36, 8.05, 15.35], [-7.66, 7.02, 16.84], [-7.66, 9.52, 17.73], [-9.36, 7.02, 18.61], [-9.36, 9.52, 19.51], [-7.66, 8.49, 21.0], [-7.66, 5.53, 21.02], [-9.36, 7.16, 24.06], [-9.36, 9.18, 24.08], [-7.66, 8.16, 25.57], [-7.6, 5.67, 26.51], [-9.37, 8.13, 27.33], [-9.27, 5.63, 28.24], [-7.93, 9.59, 29.48], [-7.56, 6.54, 29.88], [-1.83, 1.72, 53.79], [-5.7, 2.7, 52.57], [-0.7, 2.93, 52.58], [-7.9, 5.64, 52.25], [-2.54, 0.42, 52.32], [-9.07, 3.83, 51.82], [-1.2, 8.95, 51.54], [-4.09, 2.08, 51.61], [-6.58, 7.05, 51.56], [-6.83, 1.48, 51.47], [-1.65, 4.31, 51.48], [-3.5, 6.24, 51.31], [-4.0, 9.33, 51.12], [-9.19, 6.62, 51.03], [-1.35, 1.67, 51.01], [-6.38, 4.29, 51.47], [-2.83, 3.11, 50.13], [-2.69, 7.84, 50.34], [-7.75, 7.84, 50.01], [-7.88, 2.93, 50.14], [-5.17, 5.89, 50.3], [-0.32, 0.09, 50.0], [-0.26, 5.17, 50.14], [-5.22, 0.68, 50.12], [-1.25, 6.66, 49.02], [-6.39, 9.25, 49.03], [-4.31, 4.3, 49.05], [-9.3, 1.67, 49.11], [-6.84, 6.51, 48.72], [-8.87, 4.39, 48.8], [-3.76, 1.56, 48.75], [-1.74, 9.4, 48.69], [-6.56, 2.04, 48.66], [-4.06, 7.08, 48.67], [-1.48, 3.93, 48.62], [-9.16, 8.91, 48.72], [-7.85, 0.49, 47.83], [-2.8, 5.52, 47.85], [-0.54, 7.96, 47.48], [-10.1, 2.99, 47.51], [-5.0, 2.98, 47.51], [-5.6, 7.94, 47.49], [-2.77, 0.49, 47.15], [-7.87, 5.45, 47.16], [-4.08, 8.91, 46.33], [-6.55, 3.92, 46.33], [-9.19, 7.02, 46.33], [-1.44, 2.03, 46.33], [-3.77, 4.41, 46.23], [-1.76, 6.53, 46.23], [-6.86, 9.4, 46.23], [-8.87, 1.54, 46.23], [-9.32, 4.27, 45.9], [-4.21, 1.68, 45.9], [-6.42, 6.67, 45.9], [-1.31, 9.26, 45.9], [-7.87, 7.96, 44.87], [-7.87, 2.98, 44.87], [-2.76, 2.98, 44.87], [-2.76, 7.96, 44.87], [-0.21, 0.82, 44.87], [-5.32, 5.13, 44.87], [-5.32, 0.15, 44.87], [-0.21, 5.81, 44.87], [-6.42, 1.68, 43.84], [-1.31, 4.27, 43.84], [-9.32, 9.26, 43.84], [-4.21, 6.67, 43.84], [-1.76, 1.55, 43.52], [-3.77, 9.4, 43.52], [-8.87, 6.53, 43.52], [-6.86, 4.41, 43.52], [-1.44, 7.02, 43.42], [-9.19, 2.03, 43.42], [-6.55, 8.91, 43.42], [-4.08, 3.92, 43.42], [-2.76, 5.47, 42.61], [-7.87, 0.48, 42.61], [-5.65, 2.98, 42.27], [-4.98, 7.96, 42.27], [-10.09, 7.96, 42.27], [-0.55, 2.98, 42.27], [-7.87, 5.47, 41.93], [-2.76, 0.48, 41.93], [-9.19, 3.92, 41.13], [-1.44, 8.91, 41.13], [-4.08, 2.03, 41.13], [-6.55, 7.02, 41.13], [-8.87, 9.4, 41.03], [-6.86, 1.55, 41.03], [-1.76, 4.41, 41.03], [-3.77, 6.53, 41.03], [-4.21, 9.26, 40.7], [-9.32, 6.67, 40.7], [-1.31, 1.68, 40.7], [-6.42, 4.27, 40.7], [-2.76, 2.98, 39.67], [-2.76, 7.96, 39.67], [-7.87, 7.96, 39.67], [-7.87, 2.98, 39.67], [-5.32, 5.81, 39.67], [-0.21, 0.15, 39.67], [-0.21, 5.13, 39.67], [-5.32, 0.82, 39.67], [-1.31, 6.67, 38.64], [-6.42, 9.26, 38.64], [-4.21, 4.27, 38.64], [-9.32, 1.68, 38.64], [-6.86, 6.53, 38.32], [-8.87, 4.41, 38.32], [-3.77, 1.54, 38.32], [-1.76, 9.4, 38.32], [-6.55, 2.03, 38.22], [-4.08, 7.02, 38.21], [-1.44, 3.92, 38.22], [-9.19, 8.91, 38.22], [-7.86, 0.48, 37.42], [-2.77, 5.48, 37.43], [-0.53, 7.96, 37.07], [-10.09, 2.99, 37.09], [-5.02, 3.0, 37.08], [-5.65, 7.96, 37.08], [-2.76, 0.5, 36.73], [-7.85, 5.46, 36.72], [-4.07, 8.93, 35.96], [-6.57, 3.92, 35.92], [-9.17, 7.02, 35.92], [-1.45, 2.03, 35.81], [-3.8, 4.44, 35.85], [-1.76, 6.54, 35.82], [-6.88, 9.36, 35.82], [-8.89, 1.55, 35.88], [-9.39, 4.3, 35.55], [-4.21, 1.71, 35.55], [-6.36, 6.67, 35.52], [-1.3, 9.26, 35.47], [-7.8, 7.85, 34.45], [-7.94, 3.15, 34.33], [-2.88, 3.13, 34.56], [-2.77, 7.98, 34.51], [-0.09, 0.86, 34.58], [-5.43, 5.1, 34.33], [-5.34, 0.23, 34.54], [-0.23, 5.76, 34.46], [-6.6, 1.63, 33.64], [-1.5, 4.37, 33.51], [-9.26, 9.29, 33.47], [-4.2, 6.67, 33.27], [-3.75, 9.45, 33.21], [-9.03, 6.63, 33.13], [-7.11, 4.7, 33.29], [-1.54, 7.11, 32.9], [-9.32, 1.99, 33.08], [-6.5, 8.9, 32.98], [-4.09, 3.94, 33.06], [-2.82, 5.31, 32.26], [-7.9, 0.64, 32.45], [-4.83, 8.23, 32.05], [-10.05, 7.93, 32.09], [-8.44, 9.02, 30.83]], "largest_force_eV_per_A": 0.071}, "notes_on_the_results": {"known_limit": "Where our DFT code holds a lanthanide's 4f shell in the core, it uses pslibrary's PAW files with an added f projector. That projector was set by agreement with VASP, so a repeat in VASP isn't wholly independent. ", "warnings": ["Alone, the slab of Lu₂O₃ has states deep in its gap, as a face that isn't fully reconstructed does. Its bare levels, the dipole and the work may therefore be far from a real surface's, and so may the line-up where the crystals hardly bond."]}, "run_times": ["structure search with the learned potential PET-MAD and D3 (304 atoms): 686 s on 16 vCPUs (AMD EPYC).", "r²SCAN+rVV10 potentials and edges of a bulk crystal in our DFT code (8 atoms): 4 s on 16 vCPUs (AMD EPYC).", "HSE06 band edges of a bulk crystal in our DFT code (8 atoms): 6 s on 16 vCPUs (AMD EPYC).", "r²SCAN+rVV10 potentials and edges of a bulk crystal in our DFT code (40 atoms): 13 s on 16 vCPUs (AMD EPYC).", "HSE06 band edges of a bulk crystal in our DFT code (40 atoms): 102 s on 60 vCPUs (AMD EPYC).", "r²SCAN+rVV10 relaxation of a slab in our DFT code, 6 runs (160 to 304 atoms): 1,289 to 14,877 s each on 16 vCPUs (Intel Xeon).", "r²SCAN+rVV10 single point of a slab in our DFT code, 4 runs (160 to 304 atoms): 561 to 4,806 s each on 16 vCPUs (Intel Xeon).", "r²SCAN+rVV10 relaxation of a slab in our DFT code (144 atoms): 123 s on 16 vCPUs (Intel Xeon).", "r²SCAN+rVV10 single point of a slab in our DFT code (144 atoms): 110 s on 16 vCPUs (Intel Xeon)."]}